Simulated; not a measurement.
{"formula": "Ac2Rh2I", "space_group": "P-6m2", "property": "plasma frequency and Fermi velocity", "method": {"name": "r²SCAN+rVV10", "program": "The DFT code and BoltzTraP2 26.3.1", "known_error": "In our tests on 28 metals, its plasma frequencies missed the measured ones by 13% in the median and were mostly too high, most of all in the magnets Fe and FeSn, at 1.7 and 2.6 times the measured."}, "notes": ["BoltzTraP2 interpolated the bands from 288 irreducible k-points. The sums over the Fermi surface are at 300 K, without spin–orbit coupling. The plasma frequency is Drude's, unscreened. All electrons are taken to have one mean free path λ, which isn't calculated. Correlations that make electrons heavier are left out."], "values": {"plasma_frequency_eV": 2.03, "rms_fermi_velocity_1e5_m_per_s": 2.76, "resistivity_times_mean_free_path_1e-16_ohm_m2": 36.4, "lowest_plasma_frequency_eV": 0.56, "highest_plasma_frequency_eV": 2.46, "resistivity_times_mean_free_path_along_best_axis_1e-16_ohm_m2": 25.1, "resistivity_times_mean_free_path_along_worst_axis_1e-16_ohm_m2": 363}, "structure": {"cell": {"a": 4.374, "c": 9.195}, "sites": [["Ac", "2g", 0, 0, 0.2106], ["Rh", "1c", "1/3", "2/3", 0], ["Rh", "1e", "2/3", "1/3", 0], ["I", "1d", "1/3", "2/3", 0.5]], "relaxed_in": "r²SCAN+rVV10", "starting_structure": "a guess, made by putting other elements into another crystal's structure, and relaxing or resizing it with learned potentials"}, "ground_state": {"method": "r²SCAN+rVV10", "program": "dft", "energy_above_hull_meV_per_atom": 0, "magnetic_order": "none"}, "notes_on_the_results": {"notes": ["The plasma frequency is 2.46 eV in the ab plane and 0.56 along c, with a root mean square of 2.03. On their own k-mesh, these sums have 0.63 states per eV and atom at the Fermi level.", "The resistivity times λ is 25.1 × 10⁻¹⁶ Ω m² in the ab plane and 363 along c, with a harmonic mean of 36.4."]}, "run_times": {"this_property": ["r²SCAN+rVV10 single point with band energies, 2 runs (5 atoms, 405 k-points): 43 s (bands at 48 k-points) and 47 s (bands at 108 k-points) on 4 vCPUs (Intel Xeon).", "r²SCAN+rVV10 single point with band energies, 3 runs (5 atoms, 405 k-points): from 24 s (bands at 288 k-points) to 39 s (bands at 320 k-points) on 16 vCPUs (Intel Xeon), summing to 91 s.", "BoltzTraP2, band interpolation and Boltzmann transport, 3 runs (5 atoms, 3 bands): from 2 s (108 irreducible k-points) to 3 s (288 irreducible k-points) on 4 vCPUs (AMD EPYC), summing to 8 s.", "Together these used 31 vCPU-minutes."]}}